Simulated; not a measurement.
{"material": "P4/nmm SnO(001) on I-42d CuAlTe₂(001)", "family": "junctions of semiconductors and insulators", "design": {"substrate": "CuAlTe2", "film": "SnO", "fit": 1}, "method": "One abrupt interface between two stoichiometric slabs in vacuum, at 0 K, with the film strained to the substrate. Indices are on the axes of each space group's standard setting. Each crystal was relaxed beforehand in r²SCAN+rVV10 in VASP. The learned potential PET-MAD ranked its faces and endings, and with D3 chose the arrangement, and but for magnetic metals and some other magnets set the film's thinning and inner displacements and each slab's far face, which DFT holds as they are. r²SCAN+rVV10 in our DFT code (PAW, 480 eV, dipole correction) relaxed up to 6 Å on each side of the interface, and the same atoms of each slab alone, for up to three pairs of endings. The values are those of the pair with the highest work of separation less the cost of its two cuts, which is the potential's less what the bare slabs gain in DFT. Band edges are those of the unstrained bulk crystals in HSE06, plus any spin–orbit shift from r²SCAN in VASP, lined up by the atoms' potentials in each slab's middle, and followed to the interface along any field there.", "check_against_measurements": {"summary": "The valence offsets were compared with published measurements on 103 pairs, whatever face was measured, and the conduction offsets on 40, many of them derived from measured gaps. They were 0.91 and 0.93 eV off (root mean square). Half of the valence offsets were within 0.38 eV, but 19 missed by over 1 eV, and the worst by 3.9 eV. Sorted afterwards, those with a face that is said to be made neutral by a partly filled plane, or with a warning of a field, did no better than predicting no change, and those with a gap of over 6 eV were about 1.2 eV off. The work and the dipole are unchecked. About a fifth of the library was added after this comparison: most of its magnets, ordered alloys and semimetals, every crystal of over 24 atoms, and those with Pr, Nd or a noble gas.", "properties": {"valence offset": {"bar": "missed, with a mean error in a change of 0.92 eV, against a bar of 0.35 and 1.76 for predicting no change", "least_change_taken_as_resolved": "0.95 eV"}, "conduction offset": {"bar": "missed, with a mean error in a change of 0.70 eV, against a bar of 0.35 and 1.42 for predicting no change", "least_change_taken_as_resolved": "0.95 eV"}}}, "known_limit": "Our DFT code often warns that a k-mesh, which is shifted off Γ, lacks the crystal's symmetry. For 107 bulk crystals with that warning, the HSE06 gaps were within 0.1 eV of VASP's. Its effect on the slabs is untested.", "warnings": ["Nothing tests how far the two crystals would react in time, or whether this interface could be grown. Other faces, endings or oxygen contents can give very different values."], "caution": "Some of these results are doubtful; see the notes after them.", "substrate": {"formula": "CuAlTe2", "space_group": "I-42d", "lattice_lengths_A": [6.017, 6.017, 11.96], "face": "(001)", "cells_in_the_ending": 1, "outer_planes_before_relaxing": "Te, CuAl at 1.5 Å, Te₂ at 3.0 Å (the cut goes through a plane of Te₂, and leaves it partly filled, with Te)", "on_the_relaxed_bare_face": "each element's outermost atom lies at a depth of 0.0 Å for Te, 2.0 Å for Cu and 2.1 Å for Al", "hse06_gap_eV": 2.11, "r2scan_rvv10_gap_without_spin_orbit_coupling_eV": 1.69, "spin_orbit_coupling_included": true, "bare_ionisation_energy_eV": 5.92, "bare_electron_affinity_eV": 3.81}, "film": {"formula": "SnO", "space_group": "P4/nmm", "lattice_lengths_A": [3.797, 3.797, 4.771], "face": "(001)", "cells_in_the_ending": 1, "outer_planes_before_relaxing": "Sn, O₂ at 1.2 Å, Sn at 2.3 Å", "on_the_relaxed_bare_face": "each element's outermost atom lies at a depth of 0.0 Å for Sn and 1.2 Å for O", "note": "The lattice lengths are the unstrained crystal's, and the bare levels the strained film's.", "hse06_gap_eV": 0.24, "r2scan_rvv10_gap_without_spin_orbit_coupling_eV": -0.01, "spin_orbit_coupling_included": true, "bare_ionisation_energy_eV": 4.35, "bare_electron_affinity_eV": 4.1}, "fit": "5 cells of SnO(001) on 2 of CuAlTe₂(001), with [2-10] along [110], in 72.4 Å² and 156 atoms; the film is strained by +0.2% and +0.2% in the plane and +0.4% along its normal", "values": {"valence_offset_eV": 1.05, "conduction_offset_eV": -0.82, "work_of_separation_J_per_m2": 0.14, "shortest_distance_across_A": 3.89, "interface_dipole_eV": -0.53, "alignment": "straddling (type I), with the lower conduction edge in SnO and the higher valence edge in SnO"}, "standard_errors": {}, "definitions": {"valence_offset_eV": "The film's valence edge less the substrate's.", "conduction_offset_eV": "The film's conduction edge less the substrate's.", "work_of_separation_J_per_m2": "The energy to part the interface into two relaxed slabs, with the film still strained.", "shortest_distance_across_A": "The shortest distance between an atom of the substrate and one of the film.", "interface_dipole_eV": "How far joining raises the film's levels against the substrate's, from where a common vacuum level puts them."}, "search": ["the learned potential PET-MAD, with D3's dispersion, relaxed 32 placings, and has a work of separation of 0.12 J/m² for this one", "CuAlTe₂ ends, before relaxing and in one cell of its face, in Te, CuAl at 1.5 Å, Te₂ at 3.0 Å (the cut goes through a plane of Te₂, and leaves it partly filled, with Te)", "SnO ends, before relaxing and in one cell of its face, in Sn, O₂ at 1.2 Å, Sn at 2.3 Å"], "other_endings": [], "bonding": "shortest distance across 3.89 Å (Sn–Te, the film's atom first); contacts within 1.17 times their covalent radii and 0.7 Å of both atoms' shortest: none", "structure": {"cell_A": [[6.017, 6.017, 0.0], [-6.017, 6.017, 0.0], [0.0, 0.0, 60.48]], "symbols": "Te Cu Al Te Te Cu Al Te Te Cu Al Te Te Cu Al Te Te Cu Al Te Te Cu Al Te Te Cu Al Te Te Cu Al Te Te Cu Al Te Te Cu Al Te Te Cu Al Te Te Cu Al Te Te Cu Al Te Te Cu Al Te Sn O O Sn Sn O O Sn Sn O O Sn Sn O O Sn Sn O O Sn Sn O O Sn Sn O O Sn Sn O O Sn Sn O O Sn Sn O O Sn Sn O O Sn Sn O O Sn Sn O O Sn Sn O O Sn Sn O O Sn Sn O O Sn Sn O O Sn Sn O O Sn Sn O O Sn Sn O O Sn Sn O O Sn Sn O O Sn Sn O O Sn Sn O O Sn Sn O O Sn", "substrate_atoms": 56, "positions_from_the_learned_potential_A": [[4.41, 4.87, 6.71], [3.63, 3.64, 8.71], [5.47, 5.57, 8.8], [1.52, 4.51, 10.03], [-1.6, 7.62, 10.07], [-3.02, 6.02, 11.53], [0.03, 3.0, 11.57], [4.51, 4.57, 13.06], [-4.51, 7.47, 13.06], [0.0, 0.0, 14.55], [-3.01, 9.03, 14.55], [-1.45, 7.52, 16.05], [1.45, 4.51, 16.05], [0.0, 3.01, 17.54], [-3.01, 6.02, 17.54], [1.5, 1.56, 19.04], [-1.5, 10.48, 19.04], [3.01, 3.01, 20.53], [0.0, 0.0, 20.53], [1.56, 4.51, 22.03], [-1.56, 7.52, 22.03], [-3.01, 6.03, 23.56], [-0.01, 2.99, 23.5], [-1.38, 10.63, 24.99], [1.5, 1.5, 25.05], [-5.38, 5.4, 26.37], [2.58, 3.57, 26.24], [1.93, 4.61, 28.36], [-1.6, 4.87, 6.71], [-2.39, 3.64, 8.71], [-0.54, 5.57, 8.8], [-4.5, 4.51, 10.03], [-1.6, 1.6, 10.07], [2.99, 6.02, 11.53], [0.03, 9.02, 11.57], [-1.5, 4.57, 13.06], [1.5, 7.47, 13.06], [0.0, 6.02, 14.55], [-3.01, 3.01, 14.55], [-1.45, 1.5, 16.05], [1.45, 10.53, 16.05], [0.0, 9.03, 17.54], [3.01, 6.02, 17.54], [1.5, 7.58, 19.04], [-1.5, 4.46, 19.04], [-3.01, 3.01, 20.53], [0.0, 6.02, 20.53], [-4.46, 4.51, 22.03], [4.46, 7.52, 22.03], [3.0, 6.04, 23.56], [0.0, 8.99, 23.5], [-1.39, 4.61, 25.02], [1.5, 7.52, 25.07], [0.65, 5.38, 26.39], [-3.46, 3.58, 26.27], [-4.14, 4.66, 28.38], [-0.36, 7.56, 53.77], [-2.17, 8.16, 52.61], [-0.96, 5.75, 52.61], [-2.77, 6.35, 51.46], [-0.35, 7.55, 48.88], [-2.16, 8.15, 47.73], [-0.96, 5.74, 47.73], [-2.76, 6.34, 46.58], [-0.35, 7.55, 44.09], [-2.16, 8.15, 42.94], [-0.96, 5.74, 42.94], [-2.76, 6.34, 41.79], [-0.35, 7.55, 39.31], [-2.16, 8.15, 38.15], [-0.96, 5.74, 38.16], [-2.76, 6.34, 37.01], [-0.38, 7.57, 34.44], [-2.18, 8.17, 33.29], [-0.98, 5.76, 33.32], [-2.78, 6.35, 32.12], [3.25, 6.35, 53.77], [1.45, 6.95, 52.61], [2.65, 4.55, 52.61], [0.84, 5.15, 51.46], [3.26, 6.34, 48.88], [1.45, 6.94, 47.73], [2.65, 4.54, 47.73], [0.85, 5.14, 46.58], [3.26, 6.34, 44.09], [1.45, 6.94, 42.94], [2.65, 4.54, 42.94], [0.85, 5.14, 41.79], [3.26, 6.34, 39.31], [1.45, 6.94, 38.15], [2.65, 4.54, 38.16], [0.85, 5.14, 37.01], [3.24, 6.35, 34.44], [1.43, 6.96, 33.33], [2.64, 4.55, 33.29], [0.83, 5.16, 32.14], [-1.56, 3.95, 53.77], [-3.37, 4.55, 52.61], [3.85, 8.16, 52.61], [2.05, 8.76, 51.46], [-1.56, 3.94, 48.88], [-3.36, 4.54, 47.73], [3.86, 8.15, 47.73], [2.05, 8.75, 46.58], [-1.56, 3.94, 44.09], [-3.36, 4.54, 42.94], [3.86, 8.15, 42.94], [2.05, 8.75, 41.79], [-1.56, 3.94, 39.31], [-3.36, 4.54, 38.15], [3.86, 8.15, 38.16], [2.05, 8.75, 37.01], [-1.58, 3.95, 34.44], [-3.38, 4.54, 33.29], [3.85, 8.15, 33.31], [2.04, 8.75, 32.13], [2.05, 2.74, 53.77], [0.24, 3.34, 52.61], [-4.57, 6.95, 52.61], [-0.36, 1.54, 51.46], [2.05, 2.73, 48.88], [0.25, 3.33, 47.73], [-4.57, 6.95, 47.73], [-0.36, 1.53, 46.58], [2.05, 2.73, 44.09], [0.25, 3.33, 42.94], [-4.57, 6.95, 42.94], [-0.36, 1.53, 41.79], [2.05, 2.73, 39.31], [0.25, 3.33, 38.15], [-4.57, 6.95, 38.16], [-0.36, 1.53, 37.01], [2.04, 2.74, 34.43], [0.23, 3.35, 33.29], [-4.59, 6.95, 33.29], [-0.37, 1.54, 32.13], [0.84, 11.17, 53.77], [5.06, 5.75, 52.61], [0.24, 9.36, 52.61], [-1.56, 9.96, 51.46], [0.85, 11.16, 48.88], [5.06, 5.74, 47.73], [0.25, 9.35, 47.73], [-1.56, 9.95, 46.58], [0.85, 11.16, 44.09], [5.06, 5.74, 42.94], [0.25, 9.35, 42.94], [-1.56, 9.95, 41.79], [0.85, 11.16, 39.31], [5.06, 5.74, 38.15], [0.25, 9.35, 38.16], [-1.56, 9.95, 37.01], [0.83, 11.16, 34.43], [5.04, 5.75, 33.29], [0.23, 9.36, 33.28], [-1.58, 9.97, 32.11]], "relaxed_positions_A": [[4.41, 4.87, 6.71], [3.63, 3.64, 8.71], [5.47, 5.57, 8.8], [1.52, 4.51, 10.03], [-1.6, 7.62, 10.07], [-3.02, 6.02, 11.53], [0.03, 3.0, 11.57], [4.51, 4.57, 13.06], [-4.51, 7.47, 13.06], [0.0, 0.0, 14.55], [-3.01, 9.03, 14.55], [-1.45, 7.52, 16.05], [1.45, 4.51, 16.05], [0.0, 3.01, 17.54], [-3.01, 6.02, 17.54], [1.5, 1.56, 19.04], [-1.5, 10.48, 19.04], [3.01, 3.01, 20.53], [0.0, 0.0, 20.53], [1.56, 4.51, 22.03], [-1.56, 7.52, 22.03], [-2.99, 6.03, 23.55], [0.0, 2.98, 23.52], [-1.4, 10.62, 25.02], [1.52, 1.48, 25.07], [-5.4, 5.42, 26.38], [2.57, 3.56, 26.3], [1.85, 4.61, 28.41], [-1.6, 4.87, 6.71], [-2.39, 3.64, 8.71], [-0.54, 5.57, 8.8], [-4.5, 4.51, 10.03], [-1.6, 1.6, 10.07], [2.99, 6.02, 11.53], [0.03, 9.02, 11.57], [-1.5, 4.57, 13.06], [1.5, 7.47, 13.06], [0.0, 6.02, 14.55], [-3.01, 3.01, 14.55], [-1.45, 1.5, 16.05], [1.45, 10.53, 16.05], [0.0, 9.03, 17.54], [3.01, 6.02, 17.54], [1.5, 7.58, 19.04], [-1.5, 4.46, 19.04], [-3.01, 3.01, 20.53], [0.0, 6.02, 20.53], [-4.46, 4.51, 22.03], [4.46, 7.52, 22.03], [3.02, 6.03, 23.55], [0.01, 8.99, 23.52], [-1.42, 4.6, 25.04], [1.52, 7.48, 25.08], [0.61, 5.39, 26.39], [-3.48, 3.56, 26.32], [-4.19, 4.65, 28.41], [-0.37, 7.57, 53.65], [-2.18, 8.17, 52.49], [-0.98, 5.76, 52.5], [-2.78, 6.36, 51.34], [-0.37, 7.56, 48.76], [-2.18, 8.16, 47.61], [-0.97, 5.75, 47.61], [-2.78, 6.36, 46.46], [-0.37, 7.56, 43.98], [-2.18, 8.16, 42.82], [-0.97, 5.75, 42.83], [-2.78, 6.36, 41.68], [-0.37, 7.56, 39.19], [-2.18, 8.16, 38.04], [-0.97, 5.75, 38.04], [-2.78, 6.36, 36.89], [-0.38, 7.57, 34.41], [-2.18, 8.17, 33.26], [-0.98, 5.76, 33.28], [-2.77, 6.36, 32.1], [3.24, 6.36, 53.65], [1.43, 6.96, 52.49], [2.63, 4.56, 52.5], [0.83, 5.16, 51.34], [3.24, 6.35, 48.76], [1.43, 6.96, 47.61], [2.64, 4.55, 47.61], [0.83, 5.15, 46.46], [3.24, 6.35, 43.98], [1.43, 6.96, 42.82], [2.64, 4.55, 42.83], [0.83, 5.15, 41.68], [3.24, 6.35, 39.19], [1.43, 6.96, 38.04], [2.64, 4.55, 38.04], [0.83, 5.15, 36.89], [3.25, 6.35, 34.41], [1.44, 6.96, 33.29], [2.64, 4.55, 33.26], [0.83, 5.16, 32.12], [-1.58, 3.96, 53.65], [-3.38, 4.56, 52.49], [3.84, 8.17, 52.5], [2.03, 8.77, 51.34], [-1.57, 3.95, 48.76], [-3.38, 4.55, 47.61], [3.84, 8.16, 47.61], [2.04, 8.76, 46.46], [-1.57, 3.95, 43.98], [-3.38, 4.55, 42.82], [3.84, 8.16, 42.83], [2.04, 8.76, 41.68], [-1.57, 3.95, 39.19], [-3.38, 4.55, 38.04], [3.84, 8.16, 38.04], [2.04, 8.76, 36.89], [-1.58, 3.94, 34.41], [-3.38, 4.54, 33.25], [3.85, 8.15, 33.26], [2.04, 8.75, 32.1], [2.03, 2.75, 53.65], [0.23, 3.35, 52.49], [-4.59, 6.97, 52.5], [-0.38, 1.55, 51.34], [2.04, 2.74, 48.76], [0.23, 3.34, 47.61], [-4.58, 6.96, 47.61], [-0.37, 1.54, 46.46], [2.04, 2.74, 43.98], [0.23, 3.34, 42.82], [-4.58, 6.96, 42.83], [-0.37, 1.54, 41.68], [2.04, 2.74, 39.19], [0.23, 3.34, 38.04], [-4.58, 6.96, 38.04], [-0.37, 1.54, 36.89], [2.04, 2.74, 34.4], [0.23, 3.35, 33.26], [-4.58, 6.96, 33.25], [-0.37, 1.54, 32.09], [0.83, 11.18, 53.65], [5.04, 5.76, 52.49], [0.22, 9.37, 52.5], [-1.58, 9.97, 51.34], [0.83, 11.17, 48.76], [5.04, 5.75, 47.61], [0.23, 9.36, 47.61], [-1.57, 9.97, 46.46], [0.83, 11.17, 43.98], [5.04, 5.75, 42.82], [0.23, 9.36, 42.83], [-1.57, 9.97, 41.68], [0.83, 11.17, 39.19], [5.04, 5.75, 38.04], [0.23, 9.36, 38.04], [-1.57, 9.97, 36.89], [0.83, 11.17, 34.39], [5.05, 5.75, 33.25], [0.23, 9.36, 33.25], [-1.58, 9.96, 32.09]], "largest_force_eV_per_A": 0.023}, "notes_on_the_results": {"warnings": ["CuAlTe₂'s bare levels, and so the dipole, are those of its partly filled plane, and may be far from a real surface's. So may the line-up, where the crystals hardly bond.", "r²SCAN all but closes SnO's gap, so its edges are less sure."]}, "run_times": ["structure search with the learned potential PET-MAD and D3 (156 atoms): 426 s on 16 vCPUs (AMD EPYC).", "r²SCAN+rVV10 potentials and edges of a bulk crystal in our DFT code, 2 runs (4 to 8 atoms): 7 to 8 s each on 16 vCPUs (AMD EPYC, Intel Xeon).", "HSE06 band edges of a bulk crystal in our DFT code, 2 runs (4 to 8 atoms): 8 to 17 s each on 16 vCPUs (AMD EPYC).", "r²SCAN+rVV10 relaxation of a slab in our DFT code, 3 runs (56 to 156 atoms): 28 to 684 s each on 16 vCPUs (AMD EPYC).", "r²SCAN+rVV10 single point of a slab in our DFT code (156 atoms): 609 s on 60 vCPUs (Intel Xeon).", "r²SCAN+rVV10 single point of a slab in our DFT code, 2 runs (56 to 100 atoms): 87 to 111 s each on 16 vCPUs (Intel Xeon)."]}